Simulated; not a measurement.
{"formula": "CsCePo2", "space_group": "R-3m", "property": "altermagnetism and spin splitting", "method": {"name": "r²SCAN+rVV10", "program": "dft", "known_error": "Its classing of a given order agreed with a second analysis for all 137 antiferromagnets in our tests, so it is as sure as the calculated order and structure."}, "notes": ["These values belong to the calculated collinear order, which may well not be the real one, and another order would have others.", "The values leave out spin–orbit coupling.", "The remaining notes are on the crystal's structure and ground state.", "One compound that might be among its lowest competing phases, Cs₃Ce₁₁Po₁₈ (structure by analogy, space group C2/m, with 32 atoms in its primitive cell), went uncalculated, so the energy above the hull may be too low.", "Nearly all the compounds of Po from which the hull is built are copies of like elements' compounds, so a missing competing phase is likelier than usual.", "r²SCAN leaves the 4f electron of trivalent Ce at the Fermi level, which can make an insulator a metal. A partly filled 4f shell has several states in r²SCAN, and a calculation can end in one that is up to 0.1 eV per atom above the lowest.", "The ground state leaves out spin–orbit coupling, which may narrow or close its gap.", "r²SCAN+rVV10 can choose the wrong magnetic order, or give one to a crystal that really has none."], "caution": "The crystal's structure or ground state is in some doubt; see the notes after the results.", "structure": {"cell": {"a": 4.779, "c": 27.061}, "sites": [["Cs", "3a", 0, 0, 0], ["Ce", "3b", 0, 0, 0.5], ["Po", "6c", 0, 0, 0.2332]], "relaxed_in": "r²SCAN+rVV10", "starting_structure": "a guess, made by putting other elements into another crystal's structure, with its cell estimated from like compounds, by learned potentials and a fit to DFT's volumes"}, "values": {"is_altermagnet": false, "largest_spin_moment_within_a_sphere_μB": 1.06}, "ground_state": {"method": "r²SCAN+rVV10", "program": "dft", "energy_above_hull_meV_per_atom": 0, "magnetic_order": "antiferromagnetic", "kind_of_order_is_decided_in_this_method": false}, "notes_on_the_results": {"notes": ["In the calculated order, spins are opposed in 2/3 of the Ce–Ce pairs at 4.78 Å. The real crystal's pattern can be another.", "It isn't an altermagnet, since a translation takes one spin's atoms to the other's, which makes the two spins' bands the same at every k-point. None of the orders that were searched is one.", "The remaining notes are on the crystal's structure and ground state.", "The magnetic order is undecided, since the states that were compared may fill their orbitals differently.", "Beside the open 4f shell of trivalent Ce, the gap in r²SCAN+rVV10 usually opens at the 4f levels, and one of this size was typically a third of HSE06's in our tests."]}}